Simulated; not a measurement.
{"property": "local vibrational modes of a defect", "host": "α-Al₂O₃", "formula": "Al2O3", "defect": "Ga on a site of Al paired with an interstitial O", "symbol": "Ga_Al–O_i", "charge": "+1", "space_group_of_the_host": "R-3c", "series": ["Local modes of an interstitial O paired with another defect, in α-Al₂O₃", "Local modes of Ga_Al–O_i in α-Al₂O₃, by charge", "Local modes of Ga_Al–O_i(+1) across hosts"], "method": "Every value is calculated by DFT, and not measured, in the plane-wave PAW program VASP 6.6.1, and is in the meta-GGA r²SCAN unless it's under another method's name. The cell has 80 sites, on the lattice of r²SCAN in our DFT code, with one mean-value k-point, a cutoff of 500 eV and the PAW files Al, Ga_d_GW and O_GW_new. Its charge has a uniform background, and its forces no correction for that. Each run began with a rough one in PBEsol, from neutral atoms, whose mismatch in charge can set off a BRMIX warning there. The form and spin that it starts from were the lowest at this charge in HSE06, in a search of many sites, shapes and spins in our DFT code, on an earlier build, in which this charge is stable for some Fermi levels. That leaves out states whose carrier spreads into the host's bands. Such a search misses a lower form in about 4% of cases. r²SCAN relaxed that start, and moved the light atom (O#1) by ±0.02 Å along three axes. The other force constants began as the perfect supercell's in r²SCAN, with guessed springs for new bonds. Those that a local mode needs were then calculated, by further moves along it, until at least 95% of it lay along calculated moves. That analysis is by our own code. To compare methods, the screened hybrid HSE06 and the GGAs PBEsol and RPBE were each set to relax the defect in that cell, and to move it there along the highest of those modes, up to three (only the highest of a degenerate set), allowing for a small change in their shape. All keep that one lattice. Each method's own would change its values. There is no dispersion term, spin–orbit coupling, temperature or zero-point expansion of the lattice.", "lab_check": "For modes of heavier atoms, r²SCAN passed a check against 45 measured lines in semiconductors, with none in an oxide. It found no mode for one. Its harmonic values of the rest were 2.0% off on average and 9% at worst, and its changes between defects in one host were 8% off, with the right sign in 269 of the 270 that were over 3%. HSE06 was about 2% off, and PBEsol and RPBE 3 to 4% too low. Over both H and heavier atoms, 45 isotope shifts were 4.6% off. Most of the measured lines were read in abstracts, reviews and tables, and no mode in a gap of the host's bands was among them.", "known_error": "In 95 defects in oxides, nitrides and other crystals with wide gaps, a cell of about twice this size changed local modes by 0.5% on average and 2.6% at most, but for one that relaxed otherwise. A 2×2×2 k-mesh changed those of about 120 defects by 0.2% on average and 3% at most. Harder PAW files at 950 eV changed 115 defects' modes by 0.5% on average and 7% at most. Moving every atom changed three defects' by at most 0.2%. A mode near a band's edge can count as local in one cell and not in another, and one can be missed if it's weakly localised, above all in a gap, or if it lies mostly on a displaced neighbour. Under 1,000 cm⁻¹ HSE06's values, which come from its forces, are now and then rough. ", "definitions": "A local mode here lies outside the perfect crystal's phonon bands (over 1% above their top, or in a gap and 2.5% clear of them), and has at least 30% of its kinetic energy on the light atoms and their neighbours. The defect's other atoms may have modes of their own, which are given apart, and only where they were calculated and lie over 2% above the bands. The point group is that of the atoms within about 3 Å of the defect, to 0.05 Å. Modes that it makes degenerate are given as one, at their mean, since the cell's shape and its k-points can split them, and can lower the point group too. Wavenumbers are harmonic unless they're called anharmonic, and are for each element's commonest isotope. Whether a mode shows in infrared absorption or Raman scattering isn't calculated. A light atom's force constants and own wavenumbers are with every other atom held, along its three principal axes, and aren't lines of a spectrum. Its quartiles are those of the wavenumbers among which its kinetic energy along that axis is shared once all atoms move. Inside the host's bands these are rough, since they rest mostly on the perfect crystal's force constants, and are no sharp lines. A small v is a vacancy.", "structure_in_r²SCAN": {"shape": "One Ga lies on a 6-fold site of Al, with 6 O at 1.83 to 2.24 Å. One O lies 0.97 Å from a 4-fold site of O, with 1 O at 1.35 Å and 1 Al at 1.76 Å. Those two atoms are 2.49 Å apart. Of the host's other atoms, these have drawn apart: Al–O from 1.86 to 2.50 Å.", "point_group": "C1", "atoms_Å": {"O#1": "0.000 0.000 0.000", "O#2": "0.546 -1.144 -0.468", "Al#3": "-0.519 0.910 -1.410", "Ga#4": "2.085 -0.778 1.115"}, "largest_force_left_eV/Å": 0.003}, "electrons_in_r²SCAN": {"net_spin_μB": 1, "moments_in_the_atoms'_spheres_μB": {"O#1": 0.45, "O#2": 0.2}, "least_gap_within_one_spin_at_the_k_point_eV": 1.15, "energies_of_other_net_spins_above_it_unrelaxed_eV": {"3 μB": 5.96}}, "top_of_the_host's_phonon_bands_in_r²SCAN": "877 cm⁻¹, from the force constants of a perfect cell of 190 sites. Those lack the long-range field of the longest longitudinal optical waves, which may lie higher, or in a gap. Without that field a gap among the optical bands can also close, and a mode in it then isn't listed.", "local_modes": [{"r²SCAN_wavenumber_cm⁻¹": 1135, "degeneracy": 1, "lies": "29% above the host's phonon bands", "motion": "It mainly stretches O#2–O#1.", "shares_of_its_kinetic_energy": {"O#2": 0.49, "O#1": 0.47}, "moves_for_a_longest_of_1": {"O#1": "-0.41 0.88 0.17", "O#2": "0.41 -0.85 -0.34", "Al#3": "-0.01 0.01 0.10"}, "changes_of_bonds_with_those_moves": {"O#1–O#2": 1.97, "O#1–Al#3": -0.51}, "direction_of_O#1's_move": "80° from the c axis", "isotopes_in_r²SCAN": [{"change": "¹⁸O in place of ¹⁶O at O#1", "wavenumber_cm⁻¹": 1105, "shift_cm⁻¹": -30.1}, {"change": "¹⁸O in place of ¹⁶O at O#2", "wavenumber_cm⁻¹": 1104, "shift_cm⁻¹": -31.1}], "by_method_cm⁻¹": {"r²SCAN": 1135, "HSE06": 1278, "PBEsol": 1111, "RPBE": 1093}, "methods'_range_as_%_of_their_mean": 16.0}], "light_atoms_in_r²SCAN": [{"atom": "O#1", "neighbours_Å": {"O#2": 1.351, "Al#3": 1.756}, "angle_between_them_°": 106, "principal_axes": [{"axis": "-0.41 0.91 0.02", "force_constant_eV/Å²": 39.8, "own_wavenumber_cm⁻¹": 823, "quartiles_cm⁻¹": [210, 790, 1140]}, {"axis": "0.03 0.04 -1.00", "force_constant_eV/Å²": 21.3, "own_wavenumber_cm⁻¹": 601, "quartiles_cm⁻¹": [310, 550, 790]}, {"axis": "0.91 0.41 0.04", "force_constant_eV/Å²": 8.06, "own_wavenumber_cm⁻¹": 370, "quartiles_cm⁻¹": [280, 310, 380]}]}], "bonds_by_method_Å": {"O#1–O#2": {"r²SCAN": 1.351, "HSE06": 1.31, "PBEsol": 1.359, "RPBE": 1.369}}, "host_crystal": {"primitive_cell_Å": ["-4.7596 0.0000 0.0000", "2.3798 -4.1219 0.0000", "-2.3798 1.3740 4.3321"], "supercell_matrices": {"80 sites": [[-2, -2, 0], [-2, 0, 0], [0, 0, -2]]}}, "run_times": ["r²SCAN relaxation, force constants and local modes, in VASP, in the small cell (81 atoms): 1,457 s on 16 vCPUs (AMD EPYC).", "HSE06 relaxation and displacements, in VASP, in the small cell (81 atoms): 2,178 s on 32 vCPUs (Intel Xeon).", "PBEsol relaxation and displacements, in VASP, in the small cell (81 atoms): 441 s on 16 vCPUs (Intel Xeon).", "RPBE relaxation and displacements, in VASP, in the small cell (81 atoms): 818 s on 16 vCPUs (AMD EPYC).", "r²SCAN single point at another spin, in VASP, in the small cell (81 atoms): 151 s on 16 vCPUs (Intel Xeon)."]}